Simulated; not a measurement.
{"reaction": "Pt(MeCp)(CH3)3 + O → Pt(MeCp)(CH2)(CH3)2 + OH", "what": "Abstraction in the gas: O takes H from C.", "abbreviations": {"MeCp": "methylcyclopentadienyl, C6H7"}, "about": "One reaction of two uncharged molecules in the gas. The first is a precursor for atomic layer or chemical vapour deposition, a fragment of one or the product of its earlier exchanges, and the other a co-reactant, etchant, by-product or radical that it may meet. Such reactions run where doses overlap, and are only analogues of those on a surface. The reaction was listed by rule, so the same pair may react faster in another way, and its molecules may never have been made. Each is taken as a monomer, though some, such as BH3 and many of Al's, dimerise. Formulas show which atoms are joined, and no multiple bonds.", "method": {"program": "PySCF 2.15.1, in Gaussian basis sets with density fitting. Elements beyond Kr have scalar-relativistic core potentials, and lighter ones no relativity.", "search": "The learned potential OrbMol-v2 searched each molecule's shapes, conformers and spins. It sought the path from random guesses with the bonds half made, and by drawing the free molecules together, and followed each saddle down on both sides. Isomers of one complex are taken to interconvert freely.", "structures": "The lowest few forms of each molecule and the lowest path's saddles were relaxed in ωB97X-D3(BJ), in def2-TZVP with def2-SVP on C and H. So were that path's intermediates, and the reactants' complex and the deepest one where the potential binds them by over 34 kJ/mol, in one whole spin. That functional also gave the harmonic vibrations (by finite differences), the dipoles, the Mayer bond orders and the Hirshfeld charges, whose free atoms are spherical, spin-restricted Hartree–Fock ones.", "energies": "Single points on those structures in def2-TZVPD, with no counterpoise correction. ωB97M-V is the main method, and each molecule has the spin that is lowest in it. Open shells are unrestricted, and so is a singlet saddle, pair's complex or molecule with a partly filled d shell, where ωB97X-D3(BJ) finds that lower. Those states were tested for stability only in that functional, from which the others start. The d⁰ molecules of Cr, Ru and Os were tested too, unless a doubt says otherwise, but are taken as open shells only where all four functionals prefer that by 8 kJ/mol or more, since exact exchange favours it. Other singlet molecules are restricted and untested. r²SCAN has no exact exchange, and usually puts barriers too low. Spin–orbit coupling is left out, but for the levels of free O, OH and halogen atoms, which are from separate first-order PBE0 runs in our DFT code.", "thermal_terms": "Ideal gases at 1 bar, of rigid rotors with unscaled harmonic vibrations, each in one conformer. The entropy of modes under about 100 cm⁻¹ is damped by Grimme's formula. All the methods share these terms.", "rates": "Transition-state theory from the free reactants over each saddle, with Eckart's tunnelling. That is in series with their meeting, as hard spheres 5 Å across, and with the products' parting, by detailed balance with such a meeting (or for a single product, with its falling apart at kT/h). They're forward rates, in the limit of high pressure, with any complex in a steady state. An error of 10 kJ/mol changes one eightfold at 300 °C. The shared entropies' error can be tenfold too, and isn't in the spread."}, "known_errors": ["Against measurements on small molecules, ωB97M-V missed three of our five marks. Its reaction enthalpies are off by 7 kJ/mol on average (8%) in 27 cases with no transition metal, which passed, and by 20 (24%) in 14 with one, which missed. Its 16 rates of abstraction are off threefold on average, which passed. Its 12 other rates are off twentyfold, and their changes between like cases by 106%, which missed. The worst are its only two of transition metals: Ti(NMe2)4 with NH3 is ten million times too slow, for no known reason, and Fe(CO)4 with H2, which changes spin, 20,000 times too fast. Its 20 activation energies are off by 7 kJ/mol (42%), which missed. In that order CCSD(T), which lacks that Ti case, is off by 6%, 16%, elevenfold, eightfold and 21%. Four more cases have no calculated rate. Nearly all the rates are of silanes and germanes, and none is of Mo, W, Ru, Rh or Ir, nor of an exchange between centres, a silylation, an addition to an oxo or a transfer of O.", "In 47 random cases with a rate, most of them small, a separate search from other random starts gave one over ten times higher in 1 (2%), by 300,000 times, and over ten times lower in 2.", "DFT refines only the potential's lowest saddle for a stage, unless that fails. "], "molecules": {"Pt(MeCp)(CH3)3": {"spin": "singlet", "reacting_bonds": ["C–H 1.10 Å, order 0.96"], "charges_e": ["Pt +0.49", "C -0.22"], "dipole_D": 1.75, "symmetry_number": 1}, "O": {"spin": "triplet", "dipole_D": 0.0, "symmetry_number": 1}, "Pt(MeCp)(CH2)(CH3)2": {"spin": "doublet", "charges_e": ["Pt +0.49"], "dipole_D": 1.93, "symmetry_number": 1}, "OH": {"spin": "doublet", "reacting_bonds": ["O–H 0.98 Å, order 0.99"], "charges_e": ["O -0.17"], "dipole_D": 1.75, "symmetry_number": 1}}, "reaction_enthalpy_at_298_K_kJ_mol": {"ωB97M-V": -12.4, "PW6B95-D3(BJ)": -12.7, "PBE0-D3(BJ)": -20.7, "r²SCAN-D4": -40.2, "range": "27.8 kJ/mol, 129% of their mean size", "signs": "agree"}, "of_which_zero_point_kJ_mol": -14.6, "reaction_entropy_at_298_K_J_mol_K": 27.5, "ωB97M-V_reaction_free_energy_at_1_bar_kJ_mol": {"100 °C": -22.9, "200 °C": -26.3, "300 °C": -29.8, "400 °C": -33.4}, "paths": [{"whole_spin": "triplet", "tries": 208, "path": "The lowest found. A lower one may exist.", "stages": [{"imaginary_mode_cm-1": "831i", "enthalpy_over_the_free_reactants_at_298_K_kJ_mol": {"ωB97M-V": -3.6, "PW6B95-D3(BJ)": -15.8, "PBE0-D3(BJ)": -23.2, "r²SCAN-D4": -47.5, "range": "43.9 kJ/mol, 195% of their mean size", "signs": "agree"}, "of_which_zero_point_kJ_mol": -12.0, "entropy_at_298_K_J_mol_K": -127.3, "parting": ["C–H 1.23 Å, order 0.67"], "forming": ["O–H 1.32 Å, order 0.38"], "charge_on_the_first_reactants_atoms_e": 0.15, "spin_on_them": 0.5, "structure_Å": "Pt 0.00 0.00 0.00; C 0.36 -0.80 -1.86; H 0.45 -1.89 -1.78; H -0.49 -0.57 -2.52; H 1.27 -0.40 -2.32; C 2.00 0.06 0.24; H 2.42 -0.87 0.63; H 2.15 0.88 1.15; H 2.59 0.46 -0.59; C 0.19 1.81 -0.95; H 0.30 2.60 -0.19; H -0.71 2.00 -1.55; H 1.07 1.84 -1.61; C 0.58 -1.41 3.03; H 0.12 -1.69 3.99; H 1.32 -0.62 3.21; H 1.09 -2.30 2.63; C -0.48 -0.94 2.07; C -1.12 -1.71 1.07; H -0.94 -2.76 0.86; C -2.09 -0.87 0.40; H -2.76 -1.17 -0.40; C -2.03 0.42 1.00; H -2.63 1.28 0.72; C -1.02 0.39 2.02; H -0.75 1.22 2.68; O 2.11 1.70 2.18"}], "lowest_complexes_found": [{"what": "the reactants' complex", "enthalpy_over_the_free_reactants_at_298_K_kJ_mol": {"ωB97M-V": -48.0, "PW6B95-D3(BJ)": -52.0, "PBE0-D3(BJ)": -61.1, "r²SCAN-D4": -105.7, "range": "57.7 kJ/mol, 87% of their mean size", "signs": "agree"}, "entropy_at_298_K_J_mol_K": -114.4, "parting": ["C–H 1.10 Å, order 0.94"], "forming": ["O–H 2.41 Å, order 0.00"], "other_bonds_between_the_two": ["Pt–O 1.98 Å, order 0.76"], "charge_on_the_first_reactants_atoms_e": 0.35, "spin_on_them": 1.06}, {"what": "the products' complex", "enthalpy_over_the_free_reactants_at_298_K_kJ_mol": {"ωB97M-V": -39.1, "PW6B95-D3(BJ)": -41.9, "PBE0-D3(BJ)": -49.9, "r²SCAN-D4": -73.2, "range": "34.1 kJ/mol, 67% of their mean size", "signs": "agree"}, "entropy_at_298_K_J_mol_K": -107.8, "parting": ["C–H 2.05 Å, order 0.14"], "forming": ["O–H 0.99 Å, order 0.90"], "charge_on_the_first_reactants_atoms_e": 0.2, "spin_on_them": 1.02}]}], "rates": {"°C": [100, 200, 300, 400], "log10_rate_constant_cm3_per_molecule_and_s": {"ωB97M-V": [-12.7, -12.6, -12.5, -12.4], "PW6B95-D3(BJ)": [-10.9, -11.2, -11.3, -11.4], "PBE0-D3(BJ)": [-9.9, -10.4, -10.7, -10.9], "r²SCAN-D4": [-9.2, -9.2, -9.2, -9.3], "range": [3.5, 3.4, 3.3, 3.1]}, "ωB97M-V_log10_chance_per_collision": [-3.4, -3.4, -3.3, -3.3], "ωB97M-V_limited_at_300_°C_by": "a saddle", "ωB97M-V_tunnelling_factor_at_the_highest_saddle": [0.82, 0.84, 0.86, 0.87]}, "run_times": ["search over shapes, conformers and spins, with the learned potential OrbMol-v2, 2 runs (25 to 26 atoms): 144 to 195 s each on 16 vCPUs (AMD EPYC).", "ωB97X-D3(BJ) relaxations and vibrations, and single points in four functionals, in PySCF, 2 runs (25 to 26 atoms): 2,424 to 4,001 s each on 8 vCPUs (AMD EPYC, Intel Xeon).", "ωB97X-D3(BJ) relaxations and vibrations, and single points in four functionals, in PySCF, 2 runs (1 to 2 atoms): 5 to 7 s each on 4 vCPUs (AMD EPYC).", "search over shapes, conformers and spins, with the learned potential OrbMol-v2 (2 atoms): 9 s on 4 vCPUs (Intel Xeon).", "search for a reaction's path, with the learned potential OrbMol-v2, 2 runs (27 atoms): 857 to 1,560 s each on 16 vCPUs (AMD EPYC, Intel Xeon).", "ωB97X-D3(BJ) saddle search and vibrations, and single points in four functionals, in PySCF (27 atoms): 7,476 s on 8 vCPUs (AMD EPYC).", "ωB97X-D3(BJ) relaxation of a complex, its vibrations, and single points in four functionals, in PySCF, 2 runs (27 atoms): 4,915 to 10,984 s each on 8 vCPUs (AMD EPYC)."]}